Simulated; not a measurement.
{"reaction": "SiH2I2 + Si2Cl6 → SiHI2SiCl3 + SiHCl3", "what": "Silylation in the gas: H on Si changes places with SiCl3 on the Si of Si2Cl6.", "about": "One reaction of two uncharged molecules in the gas. The first is a precursor for atomic layer or chemical vapour deposition, a fragment of one or the product of its earlier exchanges, and the other a co-reactant, etchant, by-product or radical that it may meet. Such reactions run where doses overlap, and are only analogues of those on a surface. The reaction was listed by rule, so the same pair may react faster in another way, and its molecules may never have been made. Each is taken as a monomer, though some, such as BH3 and many of Al's, dimerise. Formulas show which atoms are joined, and no multiple bonds.", "method": {"program": "PySCF 2.15.1, in Gaussian basis sets with density fitting. Elements beyond Kr have scalar-relativistic core potentials, and lighter ones no relativity.", "search": "The learned potential OrbMol-v2 searched each molecule's shapes, conformers and spins. It sought the path from random guesses with the bonds half made, and by drawing the free molecules together, and followed each saddle down on both sides. Isomers of one complex are taken to interconvert freely.", "structures": "The lowest few forms of each molecule and the lowest path's saddles were relaxed in ωB97X-D3(BJ), in def2-TZVP with def2-SVP on C and H. So were that path's intermediates, and the reactants' complex and the deepest one where the potential binds them by over 34 kJ/mol, in one whole spin. That functional also gave the harmonic vibrations (by finite differences), the dipoles, the Mayer bond orders and the Hirshfeld charges, whose free atoms are spherical, spin-restricted Hartree–Fock ones.", "energies": "Single points on those structures in def2-TZVPD, with no counterpoise correction. ωB97M-V is the main method, and each molecule has the spin that is lowest in it. Open shells are unrestricted, and so is a singlet saddle, pair's complex or molecule with a partly filled d shell, where ωB97X-D3(BJ) finds that lower. Those states were tested for stability only in that functional, from which the others start. The d⁰ molecules of Cr, Ru and Os were tested too, unless a doubt says otherwise, but are taken as open shells only where all four functionals prefer that by 8 kJ/mol or more, since exact exchange favours it. Other singlet molecules are restricted and untested. r²SCAN has no exact exchange, and usually puts barriers too low. Spin–orbit coupling is left out, but for the levels of free O, OH and halogen atoms, which are from separate first-order PBE0 runs in our DFT code.", "CCSD(T)": "On restricted Hartree–Fock orbitals with a frozen core, in def2-TZVPP, plus MP2's change on going to def2-QZVPP. It isn't extrapolated to a complete basis. Transition metals' outer s and p shells, and the d shells of Ga to Br and In to I, are correlated in these valence bases with no counterpoise correction, which overbinds their saddles and complexes (by up to 26 kJ/mol, or 39%, in a few tests in MP2).", "thermal_terms": "Ideal gases at 1 bar, of rigid rotors with unscaled harmonic vibrations, each in one conformer. The entropy of modes under about 100 cm⁻¹ is damped by Grimme's formula. All the methods share these terms.", "rates": "Transition-state theory from the free reactants over each saddle, with Eckart's tunnelling. That is in series with their meeting, as hard spheres 5 Å across, and with the products' parting, by detailed balance with such a meeting (or for a single product, with its falling apart at kT/h). They're forward rates, in the limit of high pressure, with any complex in a steady state. An error of 10 kJ/mol changes one eightfold at 300 °C. The shared entropies' error can be tenfold too, and isn't in the spread."}, "known_errors": ["Against measurements on small molecules, ωB97M-V missed three of our five marks. Its reaction enthalpies are off by 7 kJ/mol on average (8%) in 27 cases with no transition metal, which passed, and by 20 (24%) in 14 with one, which missed. Its 16 rates of abstraction are off threefold on average, which passed. Its 12 other rates are off twentyfold, and their changes between like cases by 106%, which missed. The worst are its only two of transition metals: Ti(NMe2)4 with NH3 is ten million times too slow, for no known reason, and Fe(CO)4 with H2, which changes spin, 20,000 times too fast. Its 20 activation energies are off by 7 kJ/mol (42%), which missed. In that order CCSD(T), which lacks that Ti case, is off by 6%, 16%, elevenfold, eightfold and 21%. Four more cases have no calculated rate. Nearly all the rates are of silanes and germanes, and none is of Mo, W, Ru, Rh or Ir, nor of an exchange between centres, a silylation, an addition to an oxo or a transfer of O.", "In 47 random cases with a rate, most of them small, a separate search from other random starts gave one over ten times higher in 1 (2%), by 300,000 times, and over ten times lower in 2.", "DFT refines only the potential's lowest saddle for a stage, unless that fails. "], "molecules": {"SiH2I2": {"spin": "singlet", "reacting_bonds": ["Si–H 1.48 Å, order 0.94"], "charges_e": ["Si +0.24"], "dipole_D": 0.84, "symmetry_number": 2}, "Si2Cl6": {"spin": "singlet", "reacting_bonds": ["Si–Si 2.31 Å, order 0.90"], "charges_e": ["Si +0.24"], "dipole_D": 0.0, "symmetry_number": 6}, "SiHI2SiCl3": {"spin": "singlet", "reacting_bonds": ["Si–Si 2.31 Å, order 0.91"], "charges_e": ["Si +0.15"], "dipole_D": 0.84, "symmetry_number": 1}, "SiHCl3": {"spin": "singlet", "reacting_bonds": ["Si–H 1.47 Å, order 0.94"], "charges_e": ["Si +0.35"], "dipole_D": 0.83, "symmetry_number": 3}}, "reaction_enthalpy_at_298_K_kJ_mol": {"ωB97M-V": -9.7, "PW6B95-D3(BJ)": -11.8, "PBE0-D3(BJ)": -10.5, "r²SCAN-D4": -8.7, "CCSD(T)": -13.0, "range": "4.3 kJ/mol, 40% of their mean size", "signs": "agree"}, "of_which_zero_point_kJ_mol": 1.1, "reaction_entropy_at_298_K_J_mol_K": 6.9, "ωB97M-V_reaction_free_energy_at_1_bar_kJ_mol": {"100 °C": -12.3, "200 °C": -12.9, "300 °C": -13.4, "400 °C": -14.0}, "paths": [{"whole_spin": "singlet", "tries": 192, "path": "The lowest that one search found. A lower one may exist.", "another_search": "Those tries were in two searches, and the other's path is 0.0 powers of ten slower at 300 °C in ωB97M-V.", "stages": [{"saddle_between": "the reactants' complex and the products' complex, by descents in DFT", "imaginary_mode_cm-1": "207i", "enthalpy_over_the_free_reactants_at_298_K_kJ_mol": {"ωB97M-V": 267.2, "PW6B95-D3(BJ)": 241.3, "PBE0-D3(BJ)": 243.7, "r²SCAN-D4": 257.5, "range": "25.9 kJ/mol, 10% of their mean size", "signs": "agree"}, "of_which_zero_point_kJ_mol": 3.0, "entropy_at_298_K_J_mol_K": -191.0, "parting": ["Si–H 1.62 Å, order 0.42", "Si–Si 2.79 Å, order 0.41"], "forming": ["Si–Si 2.76 Å, order 0.44", "Si–H 1.58 Å, order 0.47"], "other_bonds_between_the_two": ["Si–Si 2.61 Å, order 0.37"], "charge_on_the_first_reactants_atoms_e": 0.09, "structure_Å": "I 0.00 0.00 0.00; Si -2.01 -0.31 1.36; H -3.05 -0.24 0.32; H -1.30 0.76 2.35; I -1.68 -2.27 2.66; Cl -5.81 1.51 2.81; Si -4.35 0.06 2.78; Cl -4.40 -0.81 4.63; Cl -5.16 -1.36 1.51; Si -2.30 1.95 2.62; Cl -3.22 2.69 0.98; Cl -0.58 3.09 2.66; Cl -2.95 2.21 4.51"}]}], "rates": {"°C": [100, 200, 300, 400], "log10_rate_constant_cm3_per_molecule_and_s": {"ωB97M-V": [-53.9, -45.8, -40.6, -36.9], "PW6B95-D3(BJ)": [-50.2, -43.0, -38.2, -34.9], "PBE0-D3(BJ)": [-50.6, -43.2, -38.4, -35.1], "r²SCAN-D4": [-52.5, -44.8, -39.7, -36.1], "range": [3.7, 2.8, 2.4, 2.0]}, "ωB97M-V_log10_chance_per_collision": [-44.1, -36.2, -31.0, -27.3], "ωB97M-V_limited_at_300_°C_by": "a saddle", "ωB97M-V_tunnelling_factor_at_the_highest_saddle": [1.0, 1.0, 1.0, 1.0]}, "run_times": ["search over shapes, conformers and spins, with the learned potential OrbMol-v2, 4 runs (5 to 8 atoms): 13 to 31 s each on 4 vCPUs (AMD EPYC).", "ωB97X-D3(BJ) relaxations and vibrations, and single points in four functionals, in PySCF (5 atoms): 118 s on 4 vCPUs (AMD EPYC).", "ωB97X-D3(BJ) relaxations and vibrations, and single points in four functionals, in PySCF, 3 runs (5 to 8 atoms): 83 to 737 s each on 8 vCPUs (AMD EPYC, Intel Xeon).", "search for a reaction's path, with the learned potential OrbMol-v2, 2 runs (13 atoms): 203 to 574 s each on 16 vCPUs (AMD EPYC, Intel Xeon).", "ωB97X-D3(BJ) saddle search and vibrations, and single points in four functionals, in PySCF, 2 runs (13 atoms): 5,475 to 5,719 s each on 32 vCPUs (AMD EPYC).", "CCSD(T) in a triple-zeta basis, and MP2 in that and a quadruple-zeta one, in PySCF (5 atoms): 122 s on 8 vCPUs (AMD EPYC).", "CCSD(T) in a triple-zeta basis, and MP2 in that and a quadruple-zeta one, in PySCF, 2 runs (8 atoms): 1,452 to 2,532 s each on 16 vCPUs (AMD EPYC).", "CCSD(T) in a triple-zeta basis, and MP2 in that and a quadruple-zeta one, in PySCF (5 atoms): 143 s on 4 vCPUs (AMD EPYC)."]}